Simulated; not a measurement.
{"reaction": "HfH2I2 + AlH3 → HfH3I + AlH2I", "what": "Exchange of ligands in the gas: I on Hf changes places with H on the Al of AlH3.", "about": "One reaction of two uncharged molecules in the gas. The first is a precursor for atomic layer or chemical vapour deposition, a fragment of one or the product of its earlier exchanges, and the other a co-reactant, etchant, by-product or radical that it may meet. Such reactions run where doses overlap, and are only analogues of those on a surface. The reaction was listed by rule, so the same pair may react faster in another way, and its molecules may never have been made. Each is taken as a monomer, though some, such as BH3 and many of Al's, dimerise. Formulas show which atoms are joined, and no multiple bonds.", "method": {"program": "PySCF 2.15.1, in Gaussian basis sets with density fitting. Elements beyond Kr have scalar-relativistic core potentials, and lighter ones no relativity.", "search": "The learned potential OrbMol-v2 searched each molecule's shapes, conformers and spins. It sought the path from random guesses with the bonds half made, and by drawing the free molecules together, and followed each saddle down on both sides. Isomers of one complex are taken to interconvert freely.", "structures": "The lowest few forms of each molecule and the lowest path's saddles were relaxed in ωB97X-D3(BJ), in def2-TZVP with def2-SVP on C and H. So were that path's intermediates, and the reactants' complex and the deepest one where the potential binds them by over 34 kJ/mol, in one whole spin. That functional also gave the harmonic vibrations (by finite differences), the dipoles, the Mayer bond orders and the Hirshfeld charges, whose free atoms are spherical, spin-restricted Hartree–Fock ones.", "energies": "Single points on those structures in def2-TZVPD, with no counterpoise correction. ωB97M-V is the main method, and each molecule has the spin that is lowest in it. Open shells are unrestricted, and so is a singlet saddle, pair's complex or molecule with a partly filled d shell, where ωB97X-D3(BJ) finds that lower. Those states were tested for stability only in that functional, from which the others start. The d⁰ molecules of Cr, Ru and Os were tested too, unless a doubt says otherwise, but are taken as open shells only where all four functionals prefer that by 8 kJ/mol or more, since exact exchange favours it. Other singlet molecules are restricted and untested. r²SCAN has no exact exchange, and usually puts barriers too low. Spin–orbit coupling is left out, but for the levels of free O, OH and halogen atoms, which are from separate first-order PBE0 runs in our DFT code.", "CCSD(T)": "On restricted Hartree–Fock orbitals with a frozen core, in def2-TZVPP, plus MP2's change on going to def2-QZVPP. It isn't extrapolated to a complete basis. Transition metals' outer s and p shells, and the d shells of Ga to Br and In to I, are correlated in these valence bases with no counterpoise correction, which overbinds their saddles and complexes (by up to 26 kJ/mol, or 39%, in a few tests in MP2).", "thermal_terms": "Ideal gases at 1 bar, of rigid rotors with unscaled harmonic vibrations, each in one conformer. The entropy of modes under about 100 cm⁻¹ is damped by Grimme's formula. All the methods share these terms.", "rates": "Transition-state theory from the free reactants over each saddle, with Eckart's tunnelling. That is in series with their meeting, as hard spheres 5 Å across, and with the products' parting, by detailed balance with such a meeting (or for a single product, with its falling apart at kT/h). They're forward rates, in the limit of high pressure, with any complex in a steady state. An error of 10 kJ/mol changes one eightfold at 300 °C. The shared entropies' error can be tenfold too, and isn't in the spread."}, "known_errors": ["Against measurements on small molecules, ωB97M-V missed three of our five marks. Its reaction enthalpies are off by 7 kJ/mol on average (8%) in 27 cases with no transition metal, which passed, and by 20 (24%) in 14 with one, which missed. Its 16 rates of abstraction are off threefold on average, which passed. Its 12 other rates are off twentyfold, and their changes between like cases by 106%, which missed. The worst are its only two of transition metals: Ti(NMe2)4 with NH3 is ten million times too slow, for no known reason, and Fe(CO)4 with H2, which changes spin, 20,000 times too fast. Its 20 activation energies are off by 7 kJ/mol (42%), which missed. In that order CCSD(T), which lacks that Ti case, is off by 6%, 16%, elevenfold, eightfold and 21%. Four more cases have no calculated rate. Nearly all the rates are of silanes and germanes, and none is of Mo, W, Ru, Rh or Ir, nor of an exchange between centres, a silylation, an addition to an oxo or a transfer of O.", "In 47 random cases with a rate, most of them small, a separate search from other random starts gave one over ten times higher in 1 (2%), by 300,000 times, and over ten times lower in 2.", "DFT refines only the potential's lowest saddle for a stage, unless that fails. "], "molecules": {"HfH2I2": {"spin": "singlet", "reacting_bonds": ["Hf–I 2.65 Å, order 1.20"], "charges_e": ["Hf +0.55"], "dipole_D": 0.27, "symmetry_number": 2}, "AlH3": {"spin": "singlet", "reacting_bonds": ["Al–H 1.59 Å, order 0.95"], "charges_e": ["Al +0.49"], "dipole_D": 0.0, "symmetry_number": 6}, "HfH3I": {"spin": "singlet", "reacting_bonds": ["Hf–H 1.84 Å, order 0.97"], "charges_e": ["Hf +0.66"], "dipole_D": 0.13, "symmetry_number": 3}, "AlH2I": {"spin": "singlet", "reacting_bonds": ["Al–I 2.45 Å, order 1.20"], "charges_e": ["Al +0.46"], "dipole_D": 1.02, "symmetry_number": 2}}, "reaction_enthalpy_at_298_K_kJ_mol": {"ωB97M-V": 47.7, "PW6B95-D3(BJ)": 53.0, "PBE0-D3(BJ)": 50.5, "r²SCAN-D4": 52.2, "CCSD(T)": 57.4, "range": "9.7 kJ/mol, 19% of their mean size", "signs": "agree"}, "of_which_zero_point_kJ_mol": 0.7, "reaction_entropy_at_298_K_J_mol_K": 13.2, "ωB97M-V_reaction_free_energy_at_1_bar_kJ_mol": {"100 °C": 42.5, "200 °C": 40.6, "300 °C": 38.6, "400 °C": 36.6}, "paths": [{"whole_spin": "singlet", "tries": 64, "path": "The lowest found. A lower one may exist.", "stages": [{"no_barrier": "On the potential the free reactants can fall together into the products' complex with no barrier. ωB97X-D3(BJ) single points at 18 places on that approach, from +1 to -131 kJ/mol over those molecules in their lowest spins, show none over 4 kJ/mol, though one between two of them wouldn't show, and that functional and basis tend to bind more than ωB97M-V does."}], "lowest_complexes_found": [{"what": "the reactants' complex", "enthalpy_over_the_free_reactants_at_298_K_kJ_mol": {"ωB97M-V": -174.7, "PW6B95-D3(BJ)": -190.7, "PBE0-D3(BJ)": -190.4, "r²SCAN-D4": -188.5, "range": "16.0 kJ/mol, 9% of their mean size", "signs": "agree"}, "entropy_at_298_K_J_mol_K": -155.5, "parting": ["Hf–I 2.67 Å, order 1.19", "Al–H 1.66 Å, order 0.61"], "forming": ["Hf–H 2.11 Å, order 0.33", "Al–I 4.51 Å, order 0.00"], "other_bonds_between_the_two": ["Hf–Al 2.63 Å, order 0.57", "Hf–H 2.11 Å, order 0.33", "H–Al 1.69 Å, order 0.53"], "charge_on_the_first_reactants_atoms_e": -0.13}]}], "rates": {"no_saddle": "The methods enter only by the reaction's free energy, so their agreement says nothing of the rate's error.", "°C": [100, 200, 300, 400], "log10_rate_constant_cm3_per_molecule_and_s": {"ωB97M-V": [-15.6, -14.1, -13.1, -12.4], "PW6B95-D3(BJ)": [-16.3, -14.7, -13.6, -12.8], "PBE0-D3(BJ)": [-16.0, -14.4, -13.3, -12.6], "r²SCAN-D4": [-16.2, -14.6, -13.5, -12.7], "CCSD(T)": [-17.0, -15.2, -14.0, -13.1], "range": [1.4, 1.1, 0.9, 0.7]}, "ωB97M-V_log10_chance_per_collision": [-6.2, -4.8, -3.8, -3.1], "ωB97M-V_limited_at_300_°C_by": "the products' parting, so this is only a ceiling, and the need to line up can make the real rate far lower"}, "doubts": ["Some of these results are doubtful; see the notes after them."], "notes_on_the_results": {"doubts": ["At 100 °C and 1 bar a complex's free energy in ωB97M-V is 116 kJ/mol under both the free reactants' and the products'. So once collisions have cooled it the pair can be held there, and the products may come far more slowly than this rate, which counts only free reactants."]}, "run_times": ["search over shapes, conformers and spins, with the learned potential OrbMol-v2, 4 runs (4 to 5 atoms): 10 to 18 s each on 4 vCPUs (Intel Xeon).", "ωB97X-D3(BJ) relaxations and vibrations, and single points in four functionals, in PySCF (5 atoms): 166 s on 8 vCPUs (AMD EPYC).", "ωB97X-D3(BJ) relaxations and vibrations, and single points in four functionals, in PySCF, 3 runs (4 to 5 atoms): 15 to 127 s each on 4 vCPUs (AMD EPYC, Intel Xeon).", "search for a reaction's path, with the learned potential OrbMol-v2 (9 atoms): 159 s on 16 vCPUs (AMD EPYC).", "ωB97X-D3(BJ) single points along a path, in PySCF (9 atoms): 241 s on 8 vCPUs (Intel Xeon).", "ωB97X-D3(BJ) relaxation of a complex, its vibrations, and single points in four functionals, in PySCF (9 atoms): 589 s on 8 vCPUs (AMD EPYC).", "CCSD(T) in a triple-zeta basis, and MP2 in that and a quadruple-zeta one, in PySCF (5 atoms): 219 s on 8 vCPUs (AMD EPYC).", "CCSD(T) in a triple-zeta basis, and MP2 in that and a quadruple-zeta one, in PySCF, 3 runs (4 to 5 atoms): 7 to 174 s each on 4 vCPUs (AMD EPYC, Intel Xeon)."]}